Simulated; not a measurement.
{"title": "Ordered monolayers of R–COOH (R = 1H,1H,2H,2H-perfluorodecyl) on bare rutile TiO₂(110)", "method": "Plane-wave PAW DFT in VASP 6.6.1, at 0 K with no vibrations. rev-vdW-DF2 relaxed the structures, and r²SCAN+rVV10, optB88-vdW and BEEF-vdW are single points on those. The three vdW-DFs use VASP's recommended PAW datasets at 500 eV, and r²SCAN+rVV10 harder ones at 600 eV. The single points have real-space projectors, a dipole correction and on a metal a finer mesh of k-points than the relaxations. Smearing is Gaussian, of 0.15 eV on a metal and otherwise 0.03, and energies are extrapolated to none. At each density, rigid molecules with extended chains were packed from random starts, the learned potential PET-MAD-S with D3 relaxed and varied the best of those, and DFT relaxed the lowest few. The free molecule is the lowest of up to four conformers, with its chain extended. A second search on the potential began from the lowest arrangements of the heads and their protons that it had found with ethyl tails.", "known_errors": "This kind of calculation missed our marks against measured monolayers, each of which was compared at its measured density, or else at the one with the lowest energy per molecule. For 33 layers the change of work function was off by 0.5 to 0.6 eV (69 to 87%, by the functional), mostly too negative, which is about as poor as guessing one value. Only 8 of those were measured from a clean face, and there rev-vdW-DF2 was off by 0.4 eV (56%). The tilts of 22 were off by 23° (109%), mostly too large. The thicknesses of 13 were off by 18%, and the densities of 18 by 19%, both mostly too small. The energies are unchecked. A second, harder search of 55 random layers found a packing over 0.1 eV lower for 3 of them, by up to 0.3 eV (16%). It moved their changes of work function, which depend strongly on the packing, by about 0.14 eV (12%) on average, and by up to 1.6 eV. Finer k-points moved 16 layers' energies by at most 0.02 eV (0.3% on average). The layer is a perfect crystal with at most three molecules in its cell, on a flat face. So small a cell can space the heads unevenly, which overstates a layer's crowding. A real layer has disordered chains, domains and pinholes, and may rebuild the face, as thiolates do on Cu, Ag and Au by binding adatoms. The search started from the stated form of the head, with acidic protons free to move, so another form may be lower. No barrier to forming the layer, or to its falling apart, was calculated. The energies leave out the entropy that a gas loses on binding, and any solvent, so they don't by themselves say which density forms. ", "face": {"name": "bare rutile TiO₂(110)", "made": "The slab was cut from the bulk crystal, with 3 trilayers, of which the lowest is held. Its back has split water, which stands in for the crystal below. It keeps the lattice constants of r²SCAN+rVV10, and was relaxed again in each layer's own cell.", "caveat": "Binding on this face swings with the number of layers. On the bare slab, split water is bound about 0.1 eV (8%) more strongly than the mean for six and seven layers, and NH₃ within 2% of it. The slab's highest filled level lies in its lower half, about 0.3 eV inside the upper half's gap."}, "molecule": {"formula": "C₁₁H₅F₁₇O₂", "smiles": "OC(=O)CCC(F)(F)C(F)(F)C(F)(F)C(F)(F)C(F)(F)C(F)(F)C(F)(F)C(F)(F)F", "R": "1H,1H,2H,2H-perfluorodecyl"}, "equation": "R–COOH → RCOO* + H*", "notation": "* marks what is on the face, and a negative energy is downhill from the clean face and the gas. The H* is on one of the face's anions. A tilt is from the face's normal, and the thickness runs from the clean face's highest atom to each molecule's highest, both other than H, and is averaged over the cell's molecules. The change of work function is that of the vacuum level over the face, against that under the slab. It leaves out band bending.", "layers": [{"molecules_per_nm²": 3.49, "area_per_molecule_Å²": 28.7, "molecules_in_the_cell": 2, "k_points": "2×3", "energy_of_the_equation_per_molecule_eV": {"rev-vdW-DF2": -2.2, "r²SCAN+rVV10": -2.51, "optB88-vdW": -2.77, "BEEF-vdW": -2.0}, "energy_per_area_in_rev-vdW-DF2_eV_per_nm²": -7.7, "change_of_work_function_eV": {"rev-vdW-DF2": 0.21, "r²SCAN+rVV10": 0.17, "optB88-vdW": 0.22, "BEEF-vdW": 0.29}, "tilt_of_each_tail_degrees": [21, 20], "thickness_Å": 14.5, "gauche_bonds_within_the_cell's_tails": 1, "each_molecule's_bonds_to_the_face_Å": ["O–Ti 2.22", "O–Ti 2.07, O–Ti 2.07"], "packings_relaxed_with_the_potential": 476, "DFT's_other_packings_above_it_eV_per_molecule": [0.07, 0.18], "notes_on_the_results": {"doubts": ["Protons moved as it relaxed. In each cell the molecules have given 1 to the face, where by the equation they give 2. The values are of the relaxed structure."]}}, {"molecules_per_nm²": 2.61, "area_per_molecule_Å²": 38.3, "molecules_in_the_cell": 1, "k_points": "3×3", "energy_of_the_equation_per_molecule_eV": {"rev-vdW-DF2": -2.41, "r²SCAN+rVV10": -2.82, "optB88-vdW": -3.01, "BEEF-vdW": -2.11}, "energy_per_area_in_rev-vdW-DF2_eV_per_nm²": -6.3, "change_of_work_function_eV": {"rev-vdW-DF2": -0.21, "r²SCAN+rVV10": -0.22, "optB88-vdW": -0.2, "BEEF-vdW": -0.12}, "tilt_of_each_tail_degrees": [50], "thickness_Å": 10.9, "gauche_bonds_within_the_cell's_tails": 0, "each_molecule's_bonds_to_the_face_Å": ["O–Ti 2.07, O–Ti 2.08"], "packings_relaxed_with_the_potential": 219, "DFT's_other_packings_above_it_eV_per_molecule": [0.04, 0.06]}, {"molecules_per_nm²": 2.09, "area_per_molecule_Å²": 47.8, "molecules_in_the_cell": 2, "k_points": "1×3", "energy_of_the_equation_per_molecule_eV": {"rev-vdW-DF2": -2.44, "r²SCAN+rVV10": -2.85, "optB88-vdW": -2.99, "BEEF-vdW": -2.14}, "energy_per_area_in_rev-vdW-DF2_eV_per_nm²": -5.1, "change_of_work_function_eV": {"rev-vdW-DF2": -0.62, "r²SCAN+rVV10": -0.63, "optB88-vdW": -0.61, "BEEF-vdW": -0.54}, "tilt_of_each_tail_degrees": [65, 57], "thickness_Å": 9.2, "gauche_bonds_within_the_cell's_tails": 0, "each_molecule's_bonds_to_the_face_Å": ["O–Ti 2.07, O–Ti 2.08", "O–Ti 2.03, O–Ti 2.07"], "packings_relaxed_with_the_potential": 478, "DFT's_other_packings_above_it_eV_per_molecule": [0.04, 0.1]}], "between_the_densities": {"molecules_per_nm²_with_the_lowest_energy_per_molecule": {"rev-vdW-DF2": 2.09, "r²SCAN+rVV10": 2.09, "optB88-vdW": 2.61, "BEEF-vdW": 2.09}, "one_density_is_within_0.05_eV_of_the_lowest_in_every_method": true, "energy_of_each_added_molecule_eV": {"from 2.09 to 2.61 per nm²": {"rev-vdW-DF2": -2.3, "r²SCAN+rVV10": -2.7, "optB88-vdW": -3.1, "BEEF-vdW": -2.0}, "from 2.61 to 3.49 per nm²": {"rev-vdW-DF2": -1.6, "r²SCAN+rVV10": -1.6, "optB88-vdW": -2.0, "BEEF-vdW": -1.7}}, "note": "An added molecule's energy is a small difference between two layers, which magnifies their errors several times."}, "structure_of_one_layer": {"molecules_per_nm²": 3.49, "cell_Å": [[7.142, 5.23, 0.0], [-3.83, 5.23, 0.0], [0.0, 0.0, 42.0]], "atoms_Å": ["O 3.42 10.30 1.39 held", "H -3.14 5.73 1.00 held", "O -1.92 2.62 2.00 held", "H 4.75 8.48 1.43 held", "Ti 0.00 0.00 3.27 held", "Ti -0.72 3.49 3.27 held", "O 0.44 1.90 3.27 held", "O -1.89 5.08 3.27 held", "O -1.92 2.62 4.54 held", "O -3.80 5.21 5.31", "Ti -1.89 2.60 6.67", "Ti -2.60 6.10 6.52", "O -1.46 4.50 6.57", "O 0.05 2.45 6.53", "O -3.82 5.23 7.88", "O -1.87 2.57 8.56", "Ti -3.79 5.20 9.74", "Ti -0.60 3.51 9.87", "O 0.46 1.84 9.98", "O -1.85 5.05 9.90", "O -1.92 2.63 11.24", "O -1.35 6.81 1.39 held", "H -0.76 7.48 1.00 held", "O 0.47 4.36 2.00 held", "H -0.01 5.00 1.43 held", "Ti 2.38 1.74 3.27 held", "Ti 1.66 5.23 3.27 held", "O 2.82 3.64 3.27 held", "O 0.49 6.82 3.27 held", "O 0.47 4.36 4.54 held", "O -1.41 6.96 5.32", "Ti 0.48 4.34 6.59", "Ti -0.24 7.83 6.59", "O 0.92 6.24 6.58", "O 2.42 4.19 6.54", "O -1.45 6.96 7.87", "O 0.48 4.30 8.53", "Ti -1.40 6.94 9.82", "Ti 1.69 5.20 9.99", "O 2.85 3.61 9.79", "O 0.52 6.79 9.78", "O 0.50 4.33 11.09", "O 1.03 8.56 1.39 held", "H 1.62 9.22 1.00 held", "O 2.85 6.10 2.00 held", "H 2.37 6.74 1.43 held", "Ti 4.76 3.49 3.27 held", "Ti 4.04 6.97 3.27 held", "O 5.20 5.38 3.27 held", "O 2.87 8.56 3.27 held", "O 2.85 6.10 4.54 held", "O 0.95 8.69 5.32", "Ti 2.87 6.09 6.58", "Ti 2.13 9.56 6.51", "O 3.30 7.99 6.57", "O 4.81 5.93 6.53", "O 0.96 8.73 7.87", "O 2.90 6.07 8.52", "Ti 0.96 8.68 9.80", "Ti 3.99 6.87 9.84", "O 5.26 5.36 9.98", "O 2.90 8.53 9.88", "O 2.88 6.08 11.08", "O 2.16 11.54 13.11", "C 2.99 10.54 13.00", "O 3.51 10.14 11.93", "C 3.32 9.86 14.31", "C 3.70 10.88 15.38", "C 4.07 10.21 16.69", "F 5.09 9.30 16.49", "F 2.99 9.51 17.19", "C 4.53 11.25 17.76", "F 5.74 11.76 17.35", "F 3.61 12.27 17.78", "C 4.68 10.71 19.21", "F 3.43 10.51 19.73", "F 5.34 9.51 19.19", "C 5.47 11.69 20.16", "F 6.80 11.52 19.93", "F 5.13 12.98 19.85", "C 5.17 11.47 21.68", "F 3.97 12.05 21.97", "F 5.08 10.13 21.92", "C 6.27 12.07 22.62", "F 7.31 11.19 22.68", "F 6.72 13.25 22.09", "C 5.76 12.35 24.07", "F 4.98 13.46 24.06", "F 5.02 11.29 24.50", "C 6.90 12.59 25.12", "F 7.58 11.45 25.37", "F 6.34 13.02 26.28", "F 7.76 13.54 24.68", "H 4.14 9.13 14.13", "H 2.43 9.29 14.63", "H 2.86 11.57 15.57", "H 4.56 11.48 15.05", "O 11.66 8.52 11.84", "C 10.67 7.96 12.43", "O 9.82 7.19 11.86", "C 10.45 8.30 13.88", "C 9.66 9.62 13.93", "C 9.13 9.98 15.30", "F 8.29 8.98 15.76", "F 8.36 11.13 15.19", "C 10.21 10.25 16.39", "F 10.88 9.07 16.61", "F 11.11 11.15 15.86", "C 9.70 10.81 17.77", "F 9.26 12.09 17.56", "F 8.66 10.04 18.19", "C 10.79 10.84 18.90", "F 11.22 9.56 19.11", "F 11.84 11.60 18.46", "C 10.30 11.41 20.28", "F 9.77 12.65 20.09", "F 9.33 10.57 20.76", "C 11.43 11.53 21.37", "F 12.13 10.36 21.43", "F 12.28 12.53 21.00", "C 10.90 11.84 22.81", "F 10.11 12.96 22.77", "F 10.16 10.79 23.26", "C 12.01 12.09 23.89", "F 12.85 11.03 23.97", "F 11.41 12.26 25.08", "F 12.74 13.20 23.61", "H 11.43 8.39 14.38", "H 9.89 7.49 14.37", "H 8.77 9.55 13.29", "H 10.27 10.46 13.55", "H 1.93 12.08 12.25", "H -2.44 3.33 11.70"]}, "run_times": ["rev-vdW-DF2 relaxation of a molecule in VASP, with the learned potential PET-MAD-S choosing the steps, 2 runs (35 atoms): 858 to 1,319 s each on 32 vCPUs (AMD EPYC).", "single points of a molecule in VASP, in rev-vdW-DF2, optB88-vdW, BEEF-vdW (35 atoms): 770 s on 32 vCPUs (Intel Xeon).", "single points of a molecule in VASP, in r²SCAN+rVV10 (35 atoms): 726 s on 32 vCPUs (AMD EPYC).", "search over packings with the learned potential PET-MAD-S and D3, 12 runs (85 to 175 atoms): 888 to 3,219 s each on 32 vCPUs (AMD EPYC, Intel Xeon).", "rev-vdW-DF2 relaxation in VASP, with the learned potential PET-MAD-S choosing the steps, 15 runs (63 to 175 atoms): 587 to 4,621 s each on 32 vCPUs (AMD EPYC, Intel Xeon).", "single points in VASP, in rev-vdW-DF2, optB88-vdW, BEEF-vdW, 5 runs (63 to 175 atoms): 504 to 2,867 s each on 32 vCPUs (AMD EPYC, Intel Xeon).", "single points in VASP, in r²SCAN+rVV10, 6 runs (42 to 175 atoms): 1,029 to 4,337 s each on 32 vCPUs (AMD EPYC, Intel Xeon).", "single points in VASP, in rev-vdW-DF2, with spin, 3 runs (77 to 175 atoms): 539 to 1,521 s each on 32 vCPUs (AMD EPYC, Intel Xeon).", "search over packings with the learned potential PET-MAD-S and D3, 6 runs (53 to 77 atoms): 231 to 506 s each on 16 vCPUs (AMD EPYC, Intel Xeon).", "rev-vdW-DF2 relaxation in VASP, with the learned potential PET-MAD-S choosing the steps, 3 runs (42 atoms): 548 to 993 s each on 16 vCPUs (AMD EPYC).", "single points in VASP, in rev-vdW-DF2, optB88-vdW, BEEF-vdW (42 atoms): 627 s on 16 vCPUs (AMD EPYC)."]}